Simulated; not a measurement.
{"material": "amorphous Si₇₀Mg₃₀ oxynitride with 24% N", "family": "silicate, aluminate and oxynitride glasses", "design": {"Al": 0, "Mg": 30, "Sr": 0, "La": 0, "Y": 0, "Sc": 0, "Ta": 0, "Ti": 0, "nitrogen": 24}, "nominal_atomic_percent": {"Si": 27.8, "Mg": 11.91, "O": 45.82, "N": 14.47}, "method": "One small cell of this glass, which a learned potential quenched from the melt. r²SCAN in the DFT code relaxed the atoms without spin, in a cell whose volume the potential had set, and HSE06 was run on the result. A gap lies between a cell's highest filled and lowest empty levels at Γ, so tail and defect states count. The formation energy is from the elements' crystals and O₂ and N₂ molecules, with no correction. The quench is many orders of magnitude faster than any real melt's, and the glass has no hydrogen or pores, so a deposited film may be denser or lighter. This composition may crystallise, unmix or lose nitrogen when it is really melted.", "check_against_measurements": "None of these values has been checked against measurements.", "atoms_in_the_cell": {"Mg": 10, "N": 12, "O": 38, "Si": 23}, "shows_crystalline_order": false, "formation_energy_ev_per_atom": -2.409, "r2scan_gap_ev": 3.345, "hse06_gap_ev": 4.236, "relaxation": {"converged": true, "steps": 11, "energy_change_ev": -0.143, "largest_force_left_ev_per_angstrom": 0.046}, "structure_from_the_learned_potential": {"cubic_cell_side_angstrom": 10.152, "positions_angstrom": {"Mg": [[5.185, 2.858, 0.662], [1.353, 8.65, 5.491], [4.858, 6.532, 9.475], [7.683, 3.319, 2.957], [8.17, 4.877, 5.512], [4.52, 3.319, 3.583], [7.912, 8.861, 4.585], [9.75, 5.245, 0.886], [6.454, 7.288, 6.442], [9.273, 2.114, 0.155]], "N": [[9.0, 8.254, 8.72], [4.54, 0.566, 1.067], [0.501, 5.933, 8.069], [3.905, 9.705, 8.727], [1.487, 2.736, 4.154], [9.638, 10.131, 0.768], [6.574, 9.461, 2.857], [7.331, 2.744, 9.732], [8.451, 0.961, 7.841], [9.577, 2.282, 2.231], [7.252, 2.974, 6.057], [3.94, 0.441, 3.444]], "O": [[7.976, 4.516, 1.427], [2.766, 5.398, 5.973], [4.814, 6.649, 4.844], [1.806, 1.055, 1.623], [3.64, 3.616, 1.611], [4.729, 3.993, 7.0], [5.69, 1.723, 7.817], [5.403, 8.23, 0.441], [9.559, 3.559, 7.162], [2.05, 7.79, 9.504], [7.336, 6.852, 4.591], [2.566, 8.765, 1.734], [2.662, 6.174, 1.184], [9.649, 1.472, 5.584], [0.203, 3.705, 9.693], [5.995, 2.16, 2.623], [0.209, 7.389, 0.969], [4.595, 1.988, 5.408], [3.299, 5.079, 3.529], [4.312, 9.464, 5.978], [6.156, 4.548, 3.86], [3.19, 5.727, 8.464], [8.369, 5.585, 9.442], [6.57, 0.097, 9.585], [9.72, 8.997, 6.142], [2.036, 3.602, 7.703], [2.464, 7.953, 7.088], [5.018, 7.468, 7.697], [0.406, 0.115, 3.613], [5.882, 6.794, 2.373], [7.271, 9.059, 6.484], [5.747, 4.858, 9.982], [7.935, 7.893, 1.087], [9.205, 4.228, 3.995], [1.018, 4.555, 2.192], [2.197, 7.407, 4.305], [2.119, 0.485, 5.508], [8.048, 6.216, 6.99]], "Si": [[7.306, 4.431, 10.101], [6.488, 8.176, 1.741], [0.874, 1.325, 4.728], [3.084, 0.156, 1.951], [0.221, 0.772, 2.072], [8.652, 9.368, 7.33], [0.552, 4.143, 8.184], [4.001, 8.732, 7.433], [5.03, 9.731, 9.883], [8.68, 2.235, 6.636], [3.204, 6.262, 4.674], [3.255, 4.576, 7.252], [2.648, 4.788, 2.051], [5.495, 0.58, 2.58], [0.265, 3.421, 3.243], [1.954, 6.848, 8.215], [8.99, 6.556, 8.239], [6.06, 6.16, 3.841], [1.861, 7.583, 0.926], [3.751, 0.557, 5.121], [7.014, 1.408, 8.734], [5.661, 2.698, 6.531], [9.208, 8.583, 0.323]]}}, "structure_relaxed_by_dft": {"cubic_cell_side_angstrom": 10.152, "positions_angstrom": {"Mg": [[5.147, 2.898, 0.625], [1.447, 8.675, 5.528], [4.926, 6.546, 9.398], [7.647, 3.36, 2.947], [8.308, 4.794, 5.601], [4.483, 3.318, 3.54], [7.617, 8.936, 4.413], [9.741, 5.225, 0.879], [6.659, 7.355, 6.471], [9.243, 2.083, 0.186]], "N": [[8.916, 8.234, 8.793], [4.477, 0.573, 1.019], [0.544, 5.934, 8.122], [3.926, 9.715, 8.64], [1.471, 2.726, 4.152], [9.585, 10.078, 0.846], [6.485, 9.481, 2.761], [7.287, 2.747, 9.771], [8.484, 0.987, 7.921], [9.52, 2.257, 2.266], [7.285, 2.967, 6.086], [3.902, 0.49, 3.405]], "O": [[7.955, 4.565, 1.423], [2.735, 5.331, 5.969], [4.712, 6.644, 4.801], [1.738, 1.071, 1.633], [3.607, 3.625, 1.577], [4.742, 3.953, 7.029], [5.712, 1.672, 7.808], [5.377, 8.232, 0.382], [9.59, 3.579, 7.146], [2.087, 7.798, 9.497], [7.214, 6.947, 4.574], [2.528, 8.77, 1.735], [2.619, 6.171, 1.21], [9.649, 1.473, 5.603], [0.173, 3.682, 9.697], [5.95, 2.178, 2.577], [0.197, 7.35, 0.967], [4.636, 1.994, 5.385], [3.24, 5.036, 3.526], [4.373, 9.469, 5.913], [6.099, 4.566, 3.848], [3.248, 5.736, 8.439], [8.363, 5.557, 9.391], [6.561, 0.113, 9.618], [10.101, 9.092, 6.556], [2.055, 3.59, 7.758], [2.587, 7.886, 7.052], [5.154, 7.498, 7.631], [0.399, 0.095, 3.662], [5.818, 6.785, 2.356], [7.533, 9.099, 6.381], [5.751, 4.875, 9.967], [7.906, 7.835, 1.146], [9.187, 4.232, 3.986], [0.978, 4.52, 2.182], [2.092, 7.343, 4.328], [2.156, 0.504, 5.513], [8.199, 6.246, 6.932]], "Si": [[7.303, 4.435, 10.1], [6.418, 8.149, 1.699], [0.88, 1.32, 4.75], [3.025, 0.177, 1.921], [0.166, 0.75, 2.121], [8.799, 9.412, 7.402], [0.565, 4.138, 8.211], [4.08, 8.718, 7.374], [5.004, 9.751, 9.838], [8.708, 2.219, 6.683], [3.13, 6.221, 4.667], [3.264, 4.55, 7.257], [2.597, 4.771, 2.048], [5.428, 0.616, 2.509], [0.233, 3.392, 3.253], [2.004, 6.855, 8.207], [9.035, 6.57, 8.263], [5.98, 6.175, 3.845], [1.842, 7.577, 0.917], [3.763, 0.581, 5.091], [7.017, 1.415, 8.768], [5.691, 2.669, 6.543], [9.17, 8.548, 0.372]]}}, "run_times": ["a learned potential's quench at 7 K/ps in LAMMPS, 4 melts to a run, 4 runs (400 to 401 atoms): 3,990 to 4,203 s each on 4 vCPUs (AMD EPYC).", "a learned potential's quench of 6 small cells in LAMMPS (83 atoms): 349 s on 4 vCPUs (AMD EPYC).", "r²SCAN relaxation, 6 runs (81 to 83 atoms): 27 to 75 s each on 16 vCPUs (Intel Xeon).", "r²SCAN single point, 6 runs (81 to 83 atoms): 7 to 14 s each on 16 vCPUs (Intel Xeon).", "HSE06 single point, 6 runs (81 to 83 atoms): 15 to 47 s each on 16 vCPUs (Intel Xeon)."]}